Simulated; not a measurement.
{"formula": "Ba7Ge(BO3)6", "space_group": "R-3", "property": "band gap", "method": {"name": "HSE06, without phonons or spin–orbit coupling, but for the values that name the coupling", "program": "dft"}, "notes": ["HSE06's band edges were sought on its k-mesh, at points where the ground state's bands lie at or near their edges, and where its own levels pointed to a narrower gap. So a place that symmetry doesn't fix is usually taken from those bands, and is only rough.", "Coordinates of k are in the reciprocal axes of the conventional cell."], "structure": {"cell": {"a": 13.019, "c": 9.494}, "sites": [["Ba", "3a", 0, 0, 0], ["Ba", "18f", 0.0362, 0.4694, 0.2989], ["Ge", "3b", 0, 0, 0.5], ["B", "18f", 0.0575, 0.1856, 0.2571], ["O", "18f", 0.0101, 0.2532, 0.212], ["O", "18f", 0.0285, 0.1375, 0.3948], ["O", "18f", 0.0338, 0.8643, 0.1776]], "relaxed_in": "r²SCAN", "starting_structure": "a guess, made by putting other elements into another crystal's structure, and relaxing or resizing it with learned potentials"}, "values": {"band_gap_eV": 5.78, "gap_type": "indirect", "valence_top_at": "near k = (0.15, 0.48, 0.17)", "conduction_bottom_at": "Γ", "least_direct_gap_eV": 5.84, "least_direct_gap_at": "Γ", "band_gap_with_spin_orbit_eV": 5.78}, "ground_state": {"method": "r²SCAN", "program": "dft", "energy_above_hull_meV_per_atom": 9, "band_gap_eV": 4.66, "magnetic_order": "none"}, "notes_on_the_results": {"notes": ["Spin–orbit coupling doesn't change the gap in r²SCAN on this structure, and so is taken not to change HSE06's."], "on_the_method": {"known_error": "In our tests on crystals other than halides to which it gave 4 to 6 eV, HSE06 missed 14 measured band gaps by 0.4 eV on average, nearly always too narrow, and 28 edges of absorption by as much, either way."}}, "run_times": {"this_property": ["HSE06 single point with band energies (32 atoms, 3×3×3 k-mesh, bands at 4 k-points): 47 s on 16 vCPUs (AMD EPYC).", "r²SCAN+SOC single point with band energies (32 atoms, 3×3×3 k-mesh, with a search for the band edges over many further k-points): 28 s on 16 vCPUs (AMD EPYC).", "Together these used 20 vCPU-minutes.", "Of these, the runs added for a study of the band edges with spin–orbit coupling (methods run: r²SCAN+SOC) used 7.5 vCPU-minutes.", "A calculation may also rest on runs that weren't added for it."]}}